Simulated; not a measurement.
{"material": "F-43m CdSe(100) on Fm-3m ScN(100)", "family": "junctions of semiconductors and insulators", "design": {"substrate": "ScN", "film": "CdSe F-43m", "fit": 1}, "method": "One abrupt interface between two stoichiometric slabs in vacuum, at 0 K, with the film strained to the substrate. Indices are on the axes of each space group's standard setting. Each crystal was relaxed beforehand in r²SCAN+rVV10 in VASP. The learned potential PET-MAD ranked its faces and endings, and with D3 chose the arrangement, and but for magnetic metals and some other magnets set the film's thinning and inner displacements and each slab's far face, which DFT holds as they are. r²SCAN+rVV10 in our DFT code (PAW, 480 eV, dipole correction) relaxed up to 6 Å on each side of the interface, and the same atoms of each slab alone, for up to three pairs of endings. The values are those of the pair with the highest work of separation less the cost of its two cuts, which is the potential's less what the bare slabs gain in DFT. Band edges are those of the unstrained bulk crystals in HSE06, plus any spin–orbit shift from r²SCAN in VASP, lined up by the atoms' potentials in each slab's middle, and followed to the interface along any field there.", "check_against_measurements": {"summary": "The valence offsets were compared with published measurements on 103 pairs, whatever face was measured, and the conduction offsets on 40, many of them derived from measured gaps. They were 0.91 and 0.93 eV off (root mean square). Half of the valence offsets were within 0.38 eV, but 19 missed by over 1 eV, and the worst by 3.9 eV. Sorted afterwards, those with a face that is said to be made neutral by a partly filled plane, or with a warning of a field, did no better than predicting no change, and those with a gap of over 6 eV were about 1.2 eV off. The work and the dipole are unchecked. About a fifth of the library was added after this comparison: most of its magnets, ordered alloys and semimetals, every crystal of over 24 atoms, and those with Pr, Nd or a noble gas.", "properties": {"valence offset": {"bar": "missed, with a mean error in a change of 0.92 eV, against a bar of 0.35 and 1.76 for predicting no change", "least_change_taken_as_resolved": "0.95 eV"}, "conduction offset": {"bar": "missed, with a mean error in a change of 0.70 eV, against a bar of 0.35 and 1.42 for predicting no change", "least_change_taken_as_resolved": "0.95 eV"}}}, "known_limit": "Our DFT code often warns that a k-mesh, which is shifted off Γ, lacks the crystal's symmetry. For 107 bulk crystals with that warning, the HSE06 gaps were within 0.1 eV of VASP's. Its effect on the slabs is untested.", "warnings": ["Nothing tests how far the two crystals would react in time, or whether this interface could be grown. Other faces, endings or oxygen contents can give very different values."], "caution": "Some of these results are doubtful; see the notes after them.", "substrate": {"formula": "ScN", "space_group": "Fm-3m", "lattice_lengths_A": [4.503, 4.503, 4.503], "face": "(100)", "cells_in_the_ending": 1, "outer_planes_before_relaxing": "ScN, ScN at 2.3 Å", "on_the_relaxed_bare_face": "each element's outermost atom lies at a depth of 0.0 Å for N and 0.0 Å for Sc", "hse06_gap_eV": 0.92, "r2scan_rvv10_gap_without_spin_orbit_coupling_eV": 0.32, "spin_orbit_coupling_included": false, "bare_ionisation_energy_eV": 4.22, "bare_electron_affinity_eV": 3.29}, "film": {"formula": "CdSe", "space_group": "F-43m", "lattice_lengths_A": [6.111, 6.111, 6.111], "face": "(100)", "cells_in_the_ending": 2, "outer_planes_before_relaxing": "Cd, Se₂ at 1.5 Å", "on_the_relaxed_bare_face": "each element's outermost atom lies at a depth of 0.0 Å for Cd and 0.0 Å for Se", "note": "The lattice lengths are the unstrained crystal's, and the bare levels the strained film's.", "hse06_gap_eV": 1.39, "r2scan_rvv10_gap_without_spin_orbit_coupling_eV": 1.01, "spin_orbit_coupling_included": true, "bare_ionisation_energy_eV": 5.97, "bare_electron_affinity_eV": 4.58}, "fit": "2 cells of CdSe(100) on 4 of ScN(100), with [001] along [011], in 40.6 Å² and 112 atoms; the film is strained by +4.2% and +4.2% in the plane and −6.5% along its normal", "values": {"valence_offset_eV": -0.76, "conduction_offset_eV": -0.29, "work_of_separation_J_per_m2": 0.79, "shortest_distance_across_A": 2.29, "interface_dipole_eV": 0.99, "alignment": "staggered (type II), with the lower conduction edge in CdSe and the higher valence edge in ScN"}, "standard_errors": {}, "definitions": {"valence_offset_eV": "The film's valence edge less the substrate's.", "conduction_offset_eV": "The film's conduction edge less the substrate's.", "work_of_separation_J_per_m2": "The energy to part the interface into two relaxed slabs, with the film still strained.", "shortest_distance_across_A": "The shortest distance between an atom of the substrate and one of the film.", "interface_dipole_eV": "How far joining raises the film's levels against the substrate's, from where a common vacuum level puts them."}, "search": ["the learned potential PET-MAD, with D3's dispersion, relaxed 32 placings of 2 pairs of endings, and has a work of separation of 0.97 J/m² for this one", "ScN ends, before relaxing and in one cell of its face, in ScN, ScN at 2.3 Å", "CdSe(100) is made neutral by a partly filled outer plane, and ends, before relaxing and in 2 cells of its face, in Cd, Se₂ at 1.5 Å"], "other_endings": ["in the same DFT with CdSe ending in Se, Cd₂ at 1.5 Å, which ranks 0.74 J/m² behind: valence offset −1.52 eV, conduction offset −1.05 eV, dipole +1.32 eV and work of separation 0.32 J/m², with a bare ionisation energy of 7.05 eV for CdSe and Se–Sc nearest across (its joined cell's furthest atom, of Se, moved 0.71 Å; less sure, for a field in a slab and charge in r²SCAN's own bands)"], "bonding": "shortest distance across 2.29 Å (Cd–N, the film's atom first); contacts within 1.17 times their covalent radii and 0.7 Å of both atoms' shortest: Cd–N 2.5 per nm² at 2.29 Å, Se–Sc 4.9 per nm² at 2.96 Å", "structure": {"cell_A": [[6.369, 0.0, 0.0], [0.0, 6.369, 0.0], [0.0, 0.0, 57.6]], "symbols": "Sc N Sc N Sc N Sc N Sc N Sc N Sc N Sc N Sc N Sc N Sc N Sc N Sc N Sc N Sc N Sc N Sc N Sc N Sc N Sc N Sc N Sc N Sc N Sc N Sc N Sc N Sc N Sc N Sc N Sc N Sc N Sc N Sc N Sc N Sc N Sc N Sc N Sc N Sc N Sc N Cd Se Se Cd Cd Se Se Cd Cd Se Se Cd Cd Se Se Cd Cd Se Se Cd Cd Se Se Cd Cd Se Se Cd Cd Se Se Cd", "substrate_atoms": 80, "positions_from_the_learned_potential_A": [[1.59, 1.59, 7.27], [0.0, 6.37, 7.24], [0.0, 0.0, 9.44], [1.59, 1.59, 9.43], [1.59, 1.59, 11.66], [0.0, 0.0, 11.66], [0.0, 0.0, 13.91], [1.59, 1.59, 13.91], [1.59, 1.59, 16.17], [0.0, 0.0, 16.17], [0.0, 6.37, 18.42], [1.59, 1.59, 18.42], [1.59, 1.59, 20.67], [0.0, 6.37, 20.67], [6.37, 6.37, 22.88], [1.59, 1.59, 22.88], [1.59, 1.59, 25.1], [6.36, 6.37, 25.13], [0.03, 0.03, 27.26], [1.59, 1.59, 27.24], [1.59, 4.78, 7.27], [0.0, 3.18, 7.24], [0.0, 3.18, 9.44], [1.59, 4.78, 9.43], [1.59, 4.78, 11.66], [6.37, 3.18, 11.66], [0.0, 3.18, 13.91], [1.59, 4.78, 13.91], [1.59, 4.78, 16.17], [0.0, 3.18, 16.17], [0.0, 3.18, 18.42], [1.59, 4.78, 18.42], [1.59, 4.78, 20.67], [0.0, 3.18, 20.67], [6.37, 3.19, 22.89], [1.59, 4.78, 22.88], [1.59, 4.78, 25.12], [6.36, 3.19, 25.12], [0.03, 3.16, 27.36], [1.59, 4.78, 27.28], [4.78, 1.59, 7.27], [3.18, 6.37, 7.24], [3.19, 0.0, 9.44], [4.78, 1.59, 9.43], [4.78, 1.59, 11.66], [3.18, 6.37, 11.66], [3.18, 0.0, 13.91], [4.78, 1.59, 13.91], [4.78, 1.59, 16.17], [3.18, 0.0, 16.17], [3.18, 6.37, 18.42], [4.78, 1.59, 18.42], [4.78, 1.59, 20.67], [3.18, 6.37, 20.67], [3.19, 6.37, 22.89], [4.78, 1.59, 22.88], [4.78, 1.59, 25.12], [3.19, 6.36, 25.12], [3.16, 0.03, 27.36], [4.78, 1.6, 27.28], [4.78, 4.78, 7.27], [3.18, 3.18, 7.24], [3.19, 3.18, 9.44], [4.78, 4.78, 9.43], [4.78, 4.78, 11.66], [3.18, 3.18, 11.66], [3.18, 3.18, 13.91], [4.78, 4.78, 13.91], [4.78, 4.78, 16.17], [3.18, 3.18, 16.17], [3.18, 3.18, 18.42], [4.78, 4.78, 18.42], [4.78, 4.78, 20.67], [3.18, 3.18, 20.67], [3.19, 3.19, 22.88], [4.78, 4.78, 22.89], [4.78, 4.78, 25.12], [3.19, 3.19, 25.13], [3.15, 3.15, 27.26], [4.78, 4.78, 27.39], [1.61, 1.61, 50.36], [3.35, 3.34, 50.3], [6.24, 6.24, 50.31], [1.61, 4.79, 48.85], [4.79, 1.6, 48.85], [3.19, 0.02, 47.39], [0.03, 3.19, 47.39], [1.61, 1.6, 45.96], [4.79, 4.79, 45.96], [3.2, 3.2, 44.53], [0.02, 0.01, 44.53], [1.61, 4.79, 43.1], [4.79, 1.6, 43.1], [3.2, 0.01, 41.68], [0.02, 3.2, 41.68], [1.61, 1.6, 40.25], [4.79, 4.79, 40.25], [3.2, 3.2, 38.82], [0.02, 0.01, 38.82], [1.61, 4.79, 37.39], [4.79, 1.6, 37.39], [3.2, 0.01, 35.96], [0.02, 3.2, 35.96], [1.61, 1.6, 34.54], [4.79, 4.79, 34.54], [3.21, 3.21, 33.09], [0.0, 0.0, 33.09], [1.6, 4.79, 31.69], [4.79, 1.6, 31.7], [3.04, 0.17, 30.26], [0.17, 3.04, 30.26], [4.78, 4.78, 29.71]], "relaxed_positions_A": [[1.59, 1.59, 7.27], [0.0, 6.37, 7.24], [0.0, 0.0, 9.44], [1.59, 1.59, 9.43], [1.59, 1.59, 11.66], [0.0, 0.0, 11.66], [0.0, 0.0, 13.91], [1.59, 1.59, 13.91], [1.59, 1.59, 16.17], [0.0, 0.0, 16.17], [0.0, 6.37, 18.42], [1.59, 1.59, 18.42], [1.59, 1.59, 20.67], [0.0, 6.37, 20.67], [6.37, 6.37, 22.9], [1.59, 1.59, 22.9], [1.59, 1.59, 25.13], [6.36, 6.36, 25.16], [0.03, 0.03, 27.31], [1.59, 1.59, 27.28], [1.59, 4.78, 7.27], [0.0, 3.18, 7.24], [0.0, 3.18, 9.44], [1.59, 4.78, 9.43], [1.59, 4.78, 11.66], [6.37, 3.18, 11.66], [0.0, 3.18, 13.91], [1.59, 4.78, 13.91], [1.59, 4.78, 16.17], [0.0, 3.18, 16.17], [0.0, 3.18, 18.42], [1.59, 4.78, 18.42], [1.59, 4.78, 20.67], [0.0, 3.18, 20.67], [6.37, 3.19, 22.91], [1.59, 4.78, 22.9], [1.59, 4.78, 25.15], [6.36, 3.19, 25.15], [0.03, 3.16, 27.4], [1.59, 4.78, 27.31], [4.78, 1.59, 7.27], [3.18, 6.37, 7.24], [3.19, 0.0, 9.44], [4.78, 1.59, 9.43], [4.78, 1.59, 11.66], [3.18, 6.37, 11.66], [3.18, 0.0, 13.91], [4.78, 1.59, 13.91], [4.78, 1.59, 16.17], [3.18, 0.0, 16.17], [3.18, 6.37, 18.42], [4.78, 1.59, 18.42], [4.78, 1.59, 20.67], [3.18, 6.37, 20.67], [3.19, 6.37, 22.91], [4.78, 1.59, 22.9], [4.78, 1.59, 25.15], [3.19, 6.36, 25.15], [3.16, 0.03, 27.4], [4.78, 1.59, 27.31], [4.78, 4.78, 7.27], [3.18, 3.18, 7.24], [3.19, 3.18, 9.44], [4.78, 4.78, 9.43], [4.78, 4.78, 11.66], [3.18, 3.18, 11.66], [3.18, 3.18, 13.91], [4.78, 4.78, 13.91], [4.78, 4.78, 16.17], [3.18, 3.18, 16.17], [3.18, 3.18, 18.42], [4.78, 4.78, 18.42], [4.78, 4.78, 20.67], [3.18, 3.18, 20.67], [3.19, 3.19, 22.9], [4.78, 4.78, 22.92], [4.78, 4.78, 25.15], [3.19, 3.19, 25.16], [3.15, 3.15, 27.31], [4.78, 4.78, 27.43], [1.6, 1.6, 50.43], [3.34, 3.34, 50.38], [6.24, 6.24, 50.39], [1.6, 4.79, 48.92], [4.79, 1.6, 48.92], [3.18, 0.02, 47.46], [0.02, 3.18, 47.46], [1.6, 1.6, 46.04], [4.78, 4.78, 46.04], [3.19, 3.19, 44.61], [0.01, 0.01, 44.61], [1.6, 4.78, 43.18], [4.78, 1.6, 43.18], [3.19, 0.01, 41.75], [0.01, 3.19, 41.75], [1.6, 1.6, 40.32], [4.78, 4.78, 40.32], [3.19, 3.19, 38.9], [0.01, 0.01, 38.9], [1.6, 4.78, 37.47], [4.78, 1.6, 37.47], [3.19, 0.01, 36.04], [0.01, 3.19, 36.04], [1.6, 1.6, 34.61], [4.78, 4.78, 34.61], [3.2, 3.2, 33.2], [0.0, -0.0, 33.2], [1.6, 4.78, 31.77], [4.78, 1.6, 31.77], [3.04, 0.16, 30.35], [0.16, 3.04, 30.35], [4.78, 4.78, 29.72]], "largest_force_eV_per_A": 0.027}, "notes_on_the_results": {"warnings": ["CdSe's bare levels, and so the dipole, are those of its partly filled plane, and may be far from a real surface's. So may the line-up, where the crystals hardly bond.", "Alone, the slab of CdSe has rearranged, moving an atom of Cd by 1.3 Å, much as in the joined cell. Its bare levels are that slab's, and the work is measured against it."]}, "run_times": ["structure search with the learned potential PET-MAD and D3 (112 atoms): 142 s on 16 vCPUs (AMD EPYC).", "r²SCAN+rVV10 potentials and edges of a bulk crystal in our DFT code, 2 runs (2 atoms): 3 to 6 s each on 16 vCPUs (AMD EPYC, Intel Xeon).", "HSE06 band edges of a bulk crystal in our DFT code, 2 runs (2 atoms): 4 to 11 s each on 16 vCPUs (AMD EPYC, Intel Xeon).", "r²SCAN+rVV10 relaxation of a slab in our DFT code, 5 runs (32 to 112 atoms): 65 to 926 s each on 16 vCPUs (Intel Xeon).", "r²SCAN+rVV10 single point of a slab in our DFT code, 5 runs (32 to 112 atoms): 41 to 246 s each on 16 vCPUs (AMD EPYC, Intel Xeon)."]}